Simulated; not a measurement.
{"film": "amorphous In–Ga–Zn oxide (In:Ga:Zn = 1:1:2)", "defect": "one H in an oxygen vacancy", "series": "Single H atoms in oxygen vacancies in amorphous In–Ga–Zn oxide (In:Ga:Zn = 1:1:2), from site to site", "method": "Plane-wave PAW DFT in our DFT code, at the one k-point (¼, ¼, ¼) and at the film's own fixed lattice. r²SCAN found the structures, with the middle of a smooth cutoff at 330 eV in the searches and then at 540 eV. HSE06, DD-PBE0 and HISS are single points at those structures, at 510 eV. DD-PBE0 has 1/ε∞ = 0.28 of exact exchange, by the film's calculated ε∞, and HISS is a double range-separated hybrid. An even number of electrons was relaxed without spin, and then tested for a lower magnetic state in r²SCAN, but in the hybrids only at saddles with a narrow gap. \"HSE06, relaxed\" is no single point, but has each structure converged again in HSE06. At each charge DFT relaxed starting structures about the site, and for a full shell that stayed there a learned potential proposed more. The lowest form at the site was taken, which needn't be the lowest in the cell. Where hops were searched, it then settled, step by step, into any lower minimum that it reaches with its electrons kept, either over less than 0.2 eV or, if that minimum is no hop away, by a way no higher than its lowest hop. Values are for the settled form unless they say otherwise. Only forms with the H on metal were searched, and a hydroxyl beside trapped electrons may lie lower. Further electrons count as the defect's if a metal within 4.2 Å of the H has a good share of them, so their trap may be a new bond beside it. Some starts at −1 moved metals or an O by 1 to 3 Å to make room for one, and how fast such a form arises is unknown. The learned potential followed up only the first round of those starts, and only where that gave a new or lower form. A hop moves an O or H by over 1.5 Å to another site, or changes what an H is bonded to. It keeps any trapped electrons at every minimum and saddle on its way, and in r²SCAN has a barrier back of at least 0.15 eV. Its barrier is r²SCAN's highest saddle over the start, with no zero-point energy or correction for images. Where it has several, those within 0.1 eV of that one were tested too, and some lower ones, as where its prefactor is large. Its rate adds the waiting time over any of them that lengthens the wait by a quarter or more in some method. An untested one may still be the slowest. A rate is along that one way, and counts no time in any minimum but the start. A hop's end may fall further. A single hop may be undone, so these aren't the activation energies of diffusion. Climbing-image nudged elastic bands (NEBs) ran towards the likeliest neighbouring minima. A saddle was sought at each hump, and any that converged was relaxed down both sides, until saddles, or NEBs with no hump, joined the two ends, or a few rounds had run. The lowest hops found are given, with each sort of end in turn. Rates are from harmonic transition-state theory with quantum modes and no thermal expansion, times Skodje and Truhlar's tunnelling factor for a parabolic barrier. A prefactor is one saddle's rate divided by exp(−barrier/kT), so it includes the zero-point energy, which the barrier leaves out. Every method's rate has r²SCAN's prefactor, in which any other mode within 15 cm⁻¹ of zero counts as 15. The modes are the whole cell's, at the lower cutoff. Structures and charges are r²SCAN's. In, Ga and Zn count as bonded to O within 2.65, 2.35 and 2.5 Å, and to H within 2.45, 2.2 and 2.25. A bond to O is broken or made if it passes that by 0.15 Å on both sides. Coordinates are in Å from the O, the vacant site, the H or the middle of two H.", "film's_making": "The film is modelled by 8 cubic, periodic and stoichiometric cells of 162 atoms, with no surface and no hydrogen of their own. A learned potential cooled each from a melt, at 30 K/ps from 1,900 to 700 K, at no pressure. Most compositions were cooled more slowly, but those like this one then tend to crystallise. r²SCAN relaxed the cells to zero pressure, though a cube keeps a shear stress of about 1 GPa, and aged them: it put a vacancy (neutral, and +2) or a proton at each O, or a hydride beside each metal atom, relaxed, undid that and relaxed again, and kept any form that was over 0.04 eV lower with no O–O or metal–metal bond. A wider search can still find lower ones. A sputtered or ALD film isn't made so, and its structure may differ.", "known_errors": "At 34 sites r²SCAN's search was repeated with twice the effort and another seed. Of their 50 lowest barriers, 37 stayed within 0.05 eV. The rest moved by a median of 24%, and three several-fold, mostly as the defect began in another form. At the full cutoff and with opposite finite differences, 12 hops' r²SCAN prefactors moved by 0.08 of a decade (root mean square; 20%), but the harmonic approximation itself wasn't tested. Converged again in cells eight times as large, in r²SCAN at the lower cutoff, 61 barriers moved by 0.10 eV (root mean square; 12% of their mean), and most where the defect rearranges the film widely. Nine more had saddles whose filled level lay over r²SCAN's conduction edge or within 0.3 eV of it, and at least four of those ionised. Even with their electrons kept at the defect, the nine fell by 25% on average (17% in HSE06 at those structures), and two by over 75%. At the same structures, 31 r²SCAN barriers differed in VASP by 0.05 eV (root mean square; 6%). Against the RPA at the same structures, 36 barriers of defects with H were on average 12% lower in r²SCAN, and 7 to 8% in HSE06 and DD-PBE0, while HISS's scattered by 12%. For 24 of bare vacancies, the root mean square difference was 5% in HSE06 and DD-PBE0, 10% in r²SCAN and 14% in HISS.", "lab_check": "We found no measured barrier or rate that is known to be this defect's, so these values are unchecked. Models of films' anneals and transistors' drift that were built on like calculations have missed their tests against measurements.", "cell": {"atoms": "In18 Ga18 Zn36 O90", "side_Å": 12.73, "film's_density_g/cm³": 5.67}, "site": "cell 8, site 133 (In2Zn2), an O that was chosen at random, apart from its cell's others", "charges": [{"charge": "+1", "start": {"vacant_O_site_in_the_perfect_film": {"its_metals_(and_how_many_O_each_has)": "Zn at 1.97 Å (4 O), Zn at 2.07 Å (5 O), In at 2.13 Å (6 O), In at 2.29 Å (6 O)", "Bader_charge_e": -1.28, "electron's_potential_energy_over_the_mean_at_O_eV": 0.06}, "hydrogen_is": "H on metal", "hydrogen": [{"nearest_O_Å": 2.691, "its_metals": "Zn at 1.67 Å (3 O), In at 2.04 Å (5 O), In at 2.40 Å (5 O)", "Bader_charge_e": -0.47}]}, "search": "61 relaxations at neighbouring places, 43 NEBs and 56 saddles", "hops": [{"hop": "from H on metal to a hydroxyl", "saddles_on_the_way": 3, "H_moves_Å": [3.09], "film's_change": {"furthest_move": "Zn by 1.28 Å", "move_over_0.5_Å": "3 Zn, 4 O and 3 In", "bonds_broken": "3 In–O and 8 Zn–O", "bonds_made": "2 In–O and 4 Zn–O"}, "saddle": {"its_unstable_mode_moves_most": "H", "hydrogen": [{"nearest_O_Å": 1.43, "next_O_Å": 2.82, "between_those_O_Å": 3.07, "nearest_O's_metals": "Zn at 2.03 Å (4 O), In at 2.13 Å (5 O), In at 2.13 Å (5 O)", "its_metals": "In at 1.97 Å (4 O)", "Bader_charge_e": 0.04}], "atoms_within_3.5_Å_of_the_moving_H_xyz": "H 0.00 0.00 0.00; O 1.05 0.65 0.72; In -0.94 -0.27 -1.71; Zn 0.58 2.24 -0.45; O -1.35 2.47 0.16; O -0.01 -2.50 -1.37; O 0.10 1.80 -2.24; Zn -1.20 -1.13 2.61; In 1.06 1.08 2.80; O -1.08 0.95 2.86; O 2.21 -0.38 -2.29; In 3.17 0.77 0.63; Ga 1.66 -2.17 -2.05; Zn -0.37 -3.42 0.37", "imaginary_wavenumber_cm⁻¹": 1238}, "end": {"hydrogen_is": "a hydroxyl", "hydrogen": [{"nearest_O_Å": 0.975, "next_O_Å": 2.29, "between_those_O_Å": 3.19, "nearest_O's_metals": "Zn at 2.12 Å (4 O), In at 2.17 Å (5 O), In at 2.20 Å (5 O)", "Bader_charge_e": 0.6}], "trapped_electrons": {"of_the_highest_filled_level": "In with 4 O has 21% (and gains 0.74 e), Zn with 3 O has 15% (and gains 0.31 e)", "closest_of_those_metals": "In–Zn at 2.64 Å, against 3.36 in the perfect film"}}, "end_over_the_start_eV": {"r²SCAN": 0.05, "HSE06": -0.01, "DD-PBE0": 0.03, "HISS": 0.09, "HSE06, relaxed": -0.02}, "barrier_eV": {"r²SCAN": 1.6, "HSE06": 1.69, "DD-PBE0": 1.75, "HISS": 1.91, "HSE06, relaxed": 1.69}, "barrier's_range_across_methods": {"eV": 0.31, "percent_of_their_mean": 18}, "zero-point_change_eV": -0.07, "rates": {"100 °C": {"prefactor_THz": 3400.0, "log10_of_the_rate_per_second": {"r²SCAN": -6.1, "HSE06": -7.4, "DD-PBE0": -8.1, "HISS": -10.2, "HSE06, relaxed": -7.3}, "range_in_decades": 4.2, "H's_rate_over_D's": 3.8}, "250 °C": {"prefactor_THz": 1300.0, "log10_of_the_rate_per_second": {"r²SCAN": -0.3, "HSE06": -1.2, "DD-PBE0": -1.8, "HISS": -3.3, "HSE06, relaxed": -1.2}, "range_in_decades": 3.0, "H's_rate_over_D's": 2.2}, "400 °C": {"prefactor_THz": 870.0, "log10_of_the_rate_per_second": {"r²SCAN": 3.0, "HSE06": 2.2, "DD-PBE0": 1.8, "HISS": 0.6, "HSE06, relaxed": 2.3}, "range_in_decades": 2.3, "H's_rate_over_D's": 1.8}}}, {"hop": "H moves among the metals", "saddles_on_the_way": 2, "H_moves_Å": [2.94], "film's_change": {"furthest_move": "O by 2.44 Å", "move_over_0.5_Å": "4 O, 1 Ga, 2 In and 3 Zn", "bonds_broken": "2 In–O, 1 Ga–O and 6 Zn–O", "bonds_made": "4 In–O, 1 Ga–O and 3 Zn–O"}, "saddle": {"its_unstable_mode_moves_most": "H", "hydrogen": [{"nearest_O_Å": 2.479, "its_metals": "Zn at 1.65 Å (3 O), Zn at 1.85 Å (4 O)", "Bader_charge_e": -0.44}], "atoms_within_3.5_Å_of_the_moving_H_xyz": "H 0.00 0.00 0.00; Zn 0.21 -0.24 -1.62; Zn -0.79 0.33 1.64; Zn 2.15 1.02 0.57; O -1.38 -1.57 1.34; O 1.93 0.79 -1.39; O 1.07 0.68 2.20; O -1.65 -0.55 -2.11; O -2.35 1.51 1.23; In -2.35 -2.12 -0.54; Ga -0.07 -2.83 1.72; Zn -2.95 0.74 -1.65", "imaginary_wavenumber_cm⁻¹": 118}, "end": {"hydrogen_is": "H on metal", "hydrogen": [{"nearest_O_Å": 2.682, "its_metals": "Zn at 1.66 Å (3 O), Zn at 1.69 Å (3 O)", "Bader_charge_e": -0.42}]}, "end_over_the_start_eV": {"r²SCAN": 0.29, "HSE06": 0.39, "DD-PBE0": 0.42, "HISS": 0.47, "HSE06, relaxed": 0.38}, "barrier_eV": {"r²SCAN": 1.67, "HSE06": 1.8, "DD-PBE0": 1.83, "HISS": 1.93, "HSE06, relaxed": 1.79}, "barrier's_range_across_methods": {"eV": 0.26, "percent_of_their_mean": 14}, "zero-point_change_eV": -0.03, "rates": {"100 °C": {"prefactor_THz": 740.0, "log10_of_the_rate_per_second": {"r²SCAN": -7.7, "HSE06": -9.4, "DD-PBE0": -9.9, "HISS": -11.2, "HSE06, relaxed": -9.3}, "range_in_decades": 3.5, "H's_rate_over_D's": 1.2}, "250 °C": {"prefactor_THz": 780.0, "log10_of_the_rate_per_second": {"r²SCAN": -1.2, "HSE06": -2.4, "DD-PBE0": -2.8, "HISS": -3.7, "HSE06, relaxed": -2.4}, "range_in_decades": 2.5, "H's_rate_over_D's": 1.2}, "400 °C": {"prefactor_THz": 800.0, "log10_of_the_rate_per_second": {"r²SCAN": 2.4, "HSE06": 1.4, "DD-PBE0": 1.2, "HISS": 0.4, "HSE06, relaxed": 1.5}, "range_in_decades": 2.0, "H's_rate_over_D's": 1.1}}}, {"hop": "from H on metal to a hydroxyl", "saddles_on_the_way": 3, "H_moves_Å": [2.88], "film's_change": {"furthest_move": "Zn by 1.24 Å", "move_over_0.5_Å": "4 Zn, 5 O and 4 In", "bonds_broken": "5 In–O and 9 Zn–O", "bonds_made": "2 In–O and 5 Zn–O"}, "saddle": {"its_unstable_mode_moves_most": "H", "hydrogen": [{"nearest_O_Å": 1.536, "its_metals": "In at 1.76 Å (3 O)", "Bader_charge_e": -0.01}], "atoms_within_3.5_Å_of_the_moving_H_xyz": "H 0.00 0.00 0.00; O 0.65 -1.36 -0.27; In -0.44 1.40 -0.98; Ga 2.22 -0.81 -1.04; Zn 0.19 -2.26 1.43; O -2.21 -1.35 -0.87; Zn -0.81 -2.57 -1.06; Zn -2.60 -1.37 1.00; O -1.37 -1.33 2.49; O 0.24 0.99 -3.00; O 2.75 0.98 -1.33; O 1.75 2.04 1.75; O -2.48 1.95 -1.19", "imaginary_wavenumber_cm⁻¹": 842}, "end": {"hydrogen_is": "a hydroxyl", "hydrogen": [{"nearest_O_Å": 0.997, "next_O_Å": 1.85, "between_those_O_Å": 2.82, "nearest_O's_metals": "Ga at 1.90 Å (4 O), In at 2.18 Å (4 O)", "Bader_charge_e": 0.62}], "trapped_electrons": {"of_the_highest_filled_level": "In with 4 O has 21% (and gains 0.77 e), Zn with 3 O has 15% (and gains 0.30 e)", "closest_of_those_metals": "In–Zn at 2.63 Å, against 3.36 in the perfect film"}}, "end_over_the_start_eV": {"r²SCAN": 0.21, "HSE06": 0.05, "DD-PBE0": 0.07, "HISS": 0.07, "HSE06, relaxed": 0.04}, "barrier_eV": {"r²SCAN": 1.7, "HSE06": 1.69, "DD-PBE0": 1.7, "HISS": 1.71, "HSE06, relaxed": 1.69}, "barrier's_range_across_methods": {"eV": 0.02, "percent_of_their_mean": 1}, "zero-point_change_eV": 0.0, "rates": {"100 °C": {"prefactor_THz": 140.0, "log10_of_the_rate_per_second": {"r²SCAN": -8.8, "HSE06": -8.7, "DD-PBE0": -8.9, "HISS": -9.0, "HSE06, relaxed": -8.7}, "range_in_decades": 0.3, "H's_rate_over_D's": 2.1}, "250 °C": {"prefactor_THz": 120.0, "log10_of_the_rate_per_second": {"r²SCAN": -2.3, "HSE06": -2.2, "DD-PBE0": -2.3, "HISS": -2.4, "HSE06, relaxed": -2.2}, "range_in_decades": 0.2, "H's_rate_over_D's": 1.7}, "400 °C": {"prefactor_THz": 120.0, "log10_of_the_rate_per_second": {"r²SCAN": 1.3, "HSE06": 1.4, "DD-PBE0": 1.3, "HISS": 1.2, "HSE06, relaxed": 1.4}, "range_in_decades": 0.2, "H's_rate_over_D's": 1.5}}}]}], "note_on_the_runs": "A run of rough relaxations has up to four, with the time of all and the steps of the longest.", "run_times": ["rough r²SCAN relaxations of a search, in our DFT code, 21 runs (162 atoms): 225 to 772 s each on 8 vCPUs (AMD EPYC, Intel Xeon).", "rough r²SCAN bands, with their saddles and descents, in our DFT code, 43 runs (162 atoms): 142 to 2,628 s each on 8 vCPUs (AMD EPYC, Intel Xeon).", "r²SCAN saddle search and single point, in our DFT code, 3 runs (162 atoms): 301 to 379 s each on 8 vCPUs (AMD EPYC).", "single points in HSE06, DD-PBE0, HISS, with the search for lower states, in our DFT code, 6 runs (162 atoms): 42 to 60 s each on one H200.", "HSE06 saddle search and single point, in our DFT code, 3 runs (162 atoms): 27 to 37 s each on one H200.", "r²SCAN relaxation and single point, in our DFT code, 3 runs (162 atoms): 197 to 307 s each on 8 vCPUs (AMD EPYC).", "HSE06 relaxation and single point, in our DFT code, 3 runs (162 atoms): 25 to 32 s each on one H200.", "the whole cell's rough r²SCAN force constants, by finite differences, in our DFT code, 4 runs (162 atoms): 160 to 200 s each on one H200."]}